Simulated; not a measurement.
{"series": "Thermal ALD on Mo(321) from Mo(CH2CHCH2)Cp(CO)2", "what_changes": "the co-reactant", "about": "These values are gathered from the members' own records, and the series may have further members that aren't given here. A pair of members is compared in the methods that have both. The methods disagree on it if two put it in opposite orders, each by more than any stated margin, and it's otherwise too close to tell if one is within that margin. Signs are counted likewise. A percentage is null where the mean size is within the margin. Agreement between methods doesn't show that they're right.", "quantities": [{"quantity": "the lowest temperature at which the film grows, limited or not, in K", "methods_and_checks": ["Our own mean-field simulations of thermal ALD on one face of the film, every 25 °C from 50 to 650 °C, with rate constants from plane-wave DFT: rev-vdW-DF2's structures and vibrations, and each functional's single points. Doses are 10 Pa of the precursor for 2 s and 100 Pa of each co-reactant for 10 s. optB88-vdW is close kin to rev-vdW-DF2, and RPBE has no dispersion, which can give a molecule a false barrier to landing. The model has only the film's own surface and buries free carbon only where a quantity says so, so it can miss the decomposition that ends a real window. It assumes that by-products never return, so that an uphill cycle can run, that a dose of Si or B limits itself, and that just one layer of a compound film can react in a cycle, and mixes freely. It also assumes that H and a co-reactant's own species don't crowd the precursor's, though in DFT's layers they do. Many windows rest on that, so a note gives rev-vdW-DF2's value with shared crowding where it differs. Each cycle has its own list of steps, whose choice can change a carbon-bearing precursor's growth hundreds of times, and decide whether there is any. A full layer can jam, since a step's products need their whole size in it, which can give a false lack of growth. Growth can be very sensitive to those sizes: making one residue 7% smaller cut one cycle's a hundredfold, and giving fragments that differ only in H their own sizes, in place of one, moved some onsets by over 200 K, in several functionals alike. Growth counts as the film's where it's near its composition, the precursor doesn't go on depositing with its residues, and no one foreign solid stays favoured, with over one atom a nm² of its foreign elements on the face, through all the doses (in unlimited growth, the precursor's) of the last cycle, or of most of the last ones where they swing. One usually is after some dose, so a real film may be impure. Growth doesn't count as self-limited where a longer dose of the precursor, or of a co-reactant with Al or Zn, was found to raise the deposit steeply, to several layers. All four functionals put every checked deposition from a halide, a carbonyl or RuO4 too far uphill, by about half of its enthalpy's mean size, so a lack of growth, or etching, may be false even where they agree. This model missed our pass mark against published processes (70% of each outcome right, and temperatures within 50 K, better than guessing their median and 75% in order). So did an earlier version, whose cases guided its changes. It ran at its own doses, on flat faces, and is fitted to no case, but wasn't built blind to any. Growth counted, self-limited or not, at any temperature that the paper tried, unless one foreign solid stayed favoured. The figures are rev-vdW-DF2's. Its new cases are too few for a pass. Of 6 processes that grew the metal, it grew it in 3, but all of those are just old cases with one more dose. In 6 that grew an oxide or a nitride, it grew no metal, but nothing else either. For 7 precursors, its temperatures of decomposition were a mean 219 K from the published ones (42% of the absolute temperature; +162 K with its sign), or 120 K (23%; +40 K) if their carbon can become graphite, against 85 K for guessing their median. Many of the published ones are only upper bounds, and one is disputed. On the old cases, which are no test of the changes, it grew the metal in 19 of the 24 that did (RPBE in 4, and rev-vdW-DF2 in 2 if every adsorbate crowds every other), and wrongly in 3 of the 11 that didn't. It was off by 78 K (16%; +58 K) in 18 lowest reported temperatures of growth, against 47 K for guessing, and by 267 K (50%; +255 K) in 8 of decomposition, or 126 K (24%; +37 K) with graphite, against 86 K. Temperatures outside 50 to 650 °C count as those ends, and without graphite 9 of the 15 precursors didn't decompose below 650 °C. Most of the processes that grew the metal burn the ligands of Ru, Rh or Ir, and none confirms the model's growth from a chloride, or of a silicide or an aluminide. The model also missed our pass mark on published processes for Co, Cu, Ni, Pt, W and four nitrides, with no silicide or aluminide among them. They were listed beforehand, but the model was then changed after runs on closely related cycles, and a few weren't calculated. In rev-vdW-DF2 it grew the metal in 13 of 15 that did (7 if every adsorbate crowds every other, and 4 in RPBE), though two of those were only a Cu precursor's own decomposition. The count stayed at 13 until more of nitrogen's steps were added, which made it 14, but that came after these results had been seen, so the gain is no test. It grew the metal in just 2 of 12 more that had been set aside as poorer tests. It grew a conducting nitride in 2 of 10 that did, and only from 450 °C. Of 28 that gave an oxide, another nitride or nothing, it wrongly grew the conductor in 11 (4 with that crowding), and nothing in 14. With O₂ or O₃ as the only co-reactant, all 12 processes of Co, Cu, Ni and W really gave oxides, but it gave the metal in 7. It was off by a mean 122 K (23% of the absolute temperature; +89 K with its sign) in 11 lowest reported temperatures of growth, most of all on the nitrides, against 79 K for guessing their median. In 11 temperatures of decomposition, many only bounds and none on Cu or Ni, it was off by 264 K (51%; +264 K), or 135 K (26%; +84 K) with graphite, against 66 K. Those figures count as 650 °C the 2 that didn't grow below that, and the 7 that didn't decompose (1 with graphite)."], "members": [{"member": "CH3OH", "note": "None up to 923 K in rev-vdW-DF2, r²SCAN+rVV10, optB88-vdW and RPBE. In the model all sites are alike, and each fragment and top has the best place that was found, so on this face every site can act as the step's edge, and the terraces have no paths of their own. As the precursor lands, a ligand already lets go of much of its hold on the metal, so its binding includes that, and its first barriers aren't those of the whole molecule. Whether a search finds such a form is partly chance, and can make similar precursors' binding differ by over 2 eV. The precursor's carbon has no sink in the model's main runs, so any that stays shuts the face, and limits the growth by assumption. A lack of deposition by the precursor alone, or a window's upper end, is therefore no sign that it's stable. In the other limit, if its carbon can also become graphite with no barrier, which may be too easy, the precursor alone first goes on depositing at 150 °C in rev-vdW-DF2. Only bare C atoms and chains become graphite, so any other fragments can jam the face, and delay that by over 100 K. Near or below the simulated amounts of C*, DFT's layers rebuild the face or react, so their saturation is unsure, and a real face may go on reacting."}, {"member": "H2", "note": "None up to 923 K in rev-vdW-DF2, r²SCAN+rVV10, optB88-vdW and RPBE. The cycles already deposit from 773 K in rev-vdW-DF2 (solid C), 723 K in r²SCAN+rVV10 (solid C) and 773 K in optB88-vdW (solid C), and only the favouring of that solid keeps this from counting. How much of it would form wasn't calculated. In the model all sites are alike, and each fragment and top has the best place that was found, so on this face every site can act as the step's edge, and the terraces have no paths of their own. As the precursor lands, a ligand already lets go of much of its hold on the metal, so its binding includes that, and its first barriers aren't those of the whole molecule. Whether a search finds such a form is partly chance, and can make similar precursors' binding differ by over 2 eV. The precursor's carbon has no sink in the model's main runs, so any that stays shuts the face, and limits the growth by assumption. A lack of deposition by the precursor alone, or a window's upper end, is therefore no sign that it's stable. In the other limit, if its carbon can also become graphite with no barrier, which may be too easy, the precursor alone first goes on depositing at 150 °C in rev-vdW-DF2. Only bare C atoms and chains become graphite, so any other fragments can jam the face, and delay that by over 100 K. Near or below the simulated amounts of C*, DFT's layers rebuild the face or react, so their saturation is unsure, and a real face may go on reacting."}, {"member": "H2O", "note": "With shared crowding, none. The cycles already deposit from 473 K in rev-vdW-DF2 (solid C), 498 K in r²SCAN+rVV10 (solid C), 473 K in optB88-vdW (solid C) and 573 K in RPBE (solid Mo2C), and only the favouring of that solid keeps this from counting. How much of it would form wasn't calculated. At 375 °C rev-vdW-DF2 favours solid C after Mo(CH2CHCH2)Cp(CO)2, by 0.56 eV an atom; and MoO2 after H2O, by 0.38 eV an atom. The model keeps such atoms on top, for another dose to remove, so a real film may be less pure, or that solid. In the model all sites are alike, and each fragment and top has the best place that was found, so on this face every site can act as the step's edge, and the terraces have no paths of their own. As the precursor lands, a ligand already lets go of much of its hold on the metal, so its binding includes that, and its first barriers aren't those of the whole molecule. Whether a search finds such a form is partly chance, and can make similar precursors' binding differ by over 2 eV. The precursor's carbon has no sink in the model's main runs, so any that stays shuts the face, and limits the growth by assumption. A lack of deposition by the precursor alone, or a window's upper end, is therefore no sign that it's stable. In the other limit, if its carbon can also become graphite with no barrier, which may be too easy, the precursor alone first goes on depositing at 150 °C in rev-vdW-DF2. Only bare C atoms and chains become graphite, so any other fragments can jam the face, and delay that by over 100 K. Near or below the simulated amounts of C* and O*, DFT's layers rebuild the face or react, so their saturation is unsure, and a real face may go on reacting.", "rev-vdW-DF2": 598.0, "r²SCAN+rVV10": 623.0, "optB88-vdW": 598.0, "RPBE": 648.0}, {"member": "HCOOH", "note": "With shared crowding, none. The cycles already deposit from 598 K in r²SCAN+rVV10 (solid MoO2), and only the favouring of that solid keeps this from counting. How much of it would form wasn't calculated. At 375 °C rev-vdW-DF2 favours solid C after Mo(CH2CHCH2)Cp(CO)2, by 0.56 eV an atom; and MoO2 after HCOOH, by 0.59 eV an atom. The model keeps such atoms on top, for another dose to remove, so a real film may be less pure, or that solid. In the model all sites are alike, and each fragment and top has the best place that was found, so on this face every site can act as the step's edge, and the terraces have no paths of their own. As the precursor lands, a ligand already lets go of much of its hold on the metal, so its binding includes that, and its first barriers aren't those of the whole molecule. Whether a search finds such a form is partly chance, and can make similar precursors' binding differ by over 2 eV. The precursor's carbon has no sink in the model's main runs, so any that stays shuts the face, and limits the growth by assumption. A lack of deposition by the precursor alone, or a window's upper end, is therefore no sign that it's stable. In the other limit, if its carbon can also become graphite with no barrier, which may be too easy, the precursor alone first goes on depositing at 150 °C in rev-vdW-DF2. Only bare C atoms and chains become graphite, so any other fragments can jam the face, and delay that by over 100 K. At 325 °C in optB88-vdW, where no growth is given, Mo starts to deposit within 200 more cycles, though perhaps not as the pure film. A functional was run so long at one temperature at most, so growth may start late at others too. Near or below the simulated amounts of C* and O*, DFT's layers rebuild the face or react, so their saturation is unsure, and a real face may go on reacting.", "rev-vdW-DF2": 598.0, "r²SCAN+rVV10": 623.0, "optB88-vdW": 623.0, "RPBE": 698.0}, {"member": "N2H4", "note": "None up to 923 K in rev-vdW-DF2, r²SCAN+rVV10, optB88-vdW and RPBE. With shared crowding, 823 K. The cycles already deposit from 648 K in rev-vdW-DF2 (solid C), 673 K in r²SCAN+rVV10 (solid C), 648 K in optB88-vdW (solid C) and 873 K in RPBE (solid Mo2C), and only the favouring of that solid keeps this from counting. How much of it would form wasn't calculated. In the model all sites are alike, and each fragment and top has the best place that was found, so on this face every site can act as the step's edge, and the terraces have no paths of their own. As the precursor lands, a ligand already lets go of much of its hold on the metal, so its binding includes that, and its first barriers aren't those of the whole molecule. Whether a search finds such a form is partly chance, and can make similar precursors' binding differ by over 2 eV. The precursor's carbon has no sink in the model's main runs, so any that stays shuts the face, and limits the growth by assumption. A lack of deposition by the precursor alone, or a window's upper end, is therefore no sign that it's stable. In the other limit, if its carbon can also become graphite with no barrier, which may be too easy, the precursor alone first goes on depositing at 150 °C in rev-vdW-DF2. Only bare C atoms and chains become graphite, so any other fragments can jam the face, and delay that by over 100 K. Near or below the simulated amounts of C* and N*, DFT's layers rebuild the face or react, so their saturation is unsure, and a real face may go on reacting."}, {"member": "NH3", "note": "None up to 923 K in rev-vdW-DF2, r²SCAN+rVV10, optB88-vdW and RPBE. The cycles already deposit from 848 K in rev-vdW-DF2 (solid C), 873 K in r²SCAN+rVV10 (solid C) and 848 K in optB88-vdW (solid C), and only the favouring of that solid keeps this from counting. How much of it would form wasn't calculated. In the model all sites are alike, and each fragment and top has the best place that was found, so on this face every site can act as the step's edge, and the terraces have no paths of their own. As the precursor lands, a ligand already lets go of much of its hold on the metal, so its binding includes that, and its first barriers aren't those of the whole molecule. Whether a search finds such a form is partly chance, and can make similar precursors' binding differ by over 2 eV. The precursor's carbon has no sink in the model's main runs, so any that stays shuts the face, and limits the growth by assumption. A lack of deposition by the precursor alone, or a window's upper end, is therefore no sign that it's stable. In the other limit, if its carbon can also become graphite with no barrier, which may be too easy, the precursor alone first goes on depositing at 150 °C in rev-vdW-DF2. Only bare C atoms and chains become graphite, so any other fragments can jam the face, and delay that by over 100 K. Near or below the simulated amounts of C* and N*, DFT's layers rebuild the face or react, so their saturation is unsure, and a real face may go on reacting."}, {"member": "O2", "note": "With shared crowding, none. The cycles already deposit from 398 K in rev-vdW-DF2 (solid MoO2), 423 K in r²SCAN+rVV10 (solid MoO2) and 423 K in optB88-vdW (solid MoO2), and only the favouring of that solid keeps this from counting. How much of it would form wasn't calculated. At 350 °C rev-vdW-DF2 favours solid C after Mo(CH2CHCH2)Cp(CO)2, by 0.58 eV an atom; and MoO2 after O2, by 1.55 eV an atom. The model keeps such atoms on top, for another dose to remove, so a real film may be less pure, or that solid. With O2 or O3 alone, all 12 checked published processes of Co, Cu, Ni and W gave oxides, which can't grow in these cycles, so the growth of metallic Mo is probably false. In the model all sites are alike, and each fragment and top has the best place that was found, so on this face every site can act as the step's edge, and the terraces have no paths of their own. As the precursor lands, a ligand already lets go of much of its hold on the metal, so its binding includes that, and its first barriers aren't those of the whole molecule. Whether a search finds such a form is partly chance, and can make similar precursors' binding differ by over 2 eV. The precursor's carbon has no sink in the model's main runs, so any that stays shuts the face, and limits the growth by assumption. A lack of deposition by the precursor alone, or a window's upper end, is therefore no sign that it's stable. In the other limit, if its carbon can also become graphite with no barrier, which may be too easy, the precursor alone first goes on depositing at 150 °C in rev-vdW-DF2. Only bare C atoms and chains become graphite, so any other fragments can jam the face, and delay that by over 100 K. MoO3 leaves as fast as its vapour pressure in the model allows at 300 to 375 °C in RPBE. That rate is an upper bound, and the pressure can be several powers of ten off, so any etching, onset or end of growth there is unsure. At 150 °C in r²SCAN+rVV10 the cycles don't settle, but swing, and their mean is given. Such swings need the model's uniform layer, and may not be real. Up to 400 °C the film is etched as MoO3 in only some functionals (350 to 400 °C in RPBE), so that may be their error. At 350 °C that gas's vapour pressure is about 1e-16 Pa in rev-vdW-DF2, 1e-20 Pa in r²SCAN+rVV10, 1e-17 Pa in optB88-vdW and 1e-5 Pa in RPBE. Near or below the simulated amounts of C* and O*, DFT's layers rebuild the face or react, so their saturation is unsure, and a real face may go on reacting.", "rev-vdW-DF2": 573.0, "r²SCAN+rVV10": 623.0, "optB88-vdW": 573.0, "RPBE": 523.0}, {"member": "O2 and then H2", "note": "With shared crowding, none. The cycles already deposit from 398 K in rev-vdW-DF2 (solid MoO2), 423 K in r²SCAN+rVV10 (solid MoO2) and 423 K in optB88-vdW (solid MoO2), and only the favouring of that solid keeps this from counting. How much of it would form wasn't calculated. At 350 °C rev-vdW-DF2 favours solid C after Mo(CH2CHCH2)Cp(CO)2, by 0.58 eV an atom; and MoO2 after O2, by 1.55 eV an atom; and MoO2 after H2, by 0.41 eV an atom. The model keeps such atoms on top, for another dose to remove, so a real film may be less pure, or that solid. In the model all sites are alike, and each fragment and top has the best place that was found, so on this face every site can act as the step's edge, and the terraces have no paths of their own. As the precursor lands, a ligand already lets go of much of its hold on the metal, so its binding includes that, and its first barriers aren't those of the whole molecule. Whether a search finds such a form is partly chance, and can make similar precursors' binding differ by over 2 eV. The precursor's carbon has no sink in the model's main runs, so any that stays shuts the face, and limits the growth by assumption. A lack of deposition by the precursor alone, or a window's upper end, is therefore no sign that it's stable. In the other limit, if its carbon can also become graphite with no barrier, which may be too easy, the precursor alone first goes on depositing at 150 °C in rev-vdW-DF2. Only bare C atoms and chains become graphite, so any other fragments can jam the face, and delay that by over 100 K. MoO3 leaves as fast as its vapour pressure in the model allows at 300 to 375 °C in RPBE. That rate is an upper bound, and the pressure can be several powers of ten off, so any etching, onset or end of growth there is unsure. At 125 to 150 °C in r²SCAN+rVV10 the cycles don't settle, but swing, and their mean is given. Such swings need the model's uniform layer, and may not be real. Up to 400 °C the film is etched as MoO3 in only some functionals (350 to 400 °C in RPBE), so that may be their error. At 350 °C that gas's vapour pressure is about 1e-16 Pa in rev-vdW-DF2, 1e-20 Pa in r²SCAN+rVV10, 1e-17 Pa in optB88-vdW and 1e-5 Pa in RPBE. Near or below the simulated amounts of C* and O*, DFT's layers rebuild the face or react, so their saturation is unsure, and a real face may go on reacting.", "rev-vdW-DF2": 573.0, "r²SCAN+rVV10": 623.0, "optB88-vdW": 573.0, "RPBE": 523.0}, {"member": "O3", "note": "With shared crowding, none. The cycles already deposit from 398 K in rev-vdW-DF2 (solid MoO2), 423 K in r²SCAN+rVV10 (solid MoO2) and 423 K in optB88-vdW (solid MoO2), and only the favouring of that solid keeps this from counting. How much of it would form wasn't calculated. At 350 °C rev-vdW-DF2 favours solid C after Mo(CH2CHCH2)Cp(CO)2, by 0.58 eV an atom; and MoO2 after O3, by 1.69 eV an atom. The model keeps such atoms on top, for another dose to remove, so a real film may be less pure, or that solid. With O2 or O3 alone, all 12 checked published processes of Co, Cu, Ni and W gave oxides, which can't grow in these cycles, so the growth of metallic Mo is probably false. In the model all sites are alike, and each fragment and top has the best place that was found, so on this face every site can act as the step's edge, and the terraces have no paths of their own. As the precursor lands, a ligand already lets go of much of its hold on the metal, so its binding includes that, and its first barriers aren't those of the whole molecule. Whether a search finds such a form is partly chance, and can make similar precursors' binding differ by over 2 eV. The precursor's carbon has no sink in the model's main runs, so any that stays shuts the face, and limits the growth by assumption. A lack of deposition by the precursor alone, or a window's upper end, is therefore no sign that it's stable. In the other limit, if its carbon can also become graphite with no barrier, which may be too easy, the precursor alone first goes on depositing at 150 °C in rev-vdW-DF2. Only bare C atoms and chains become graphite, so any other fragments can jam the face, and delay that by over 100 K. MoO3 leaves as fast as its vapour pressure in the model allows at 300 to 375 °C in RPBE. That rate is an upper bound, and the pressure can be several powers of ten off, so any etching, onset or end of growth there is unsure. At 150 °C in r²SCAN+rVV10 the cycles don't settle, but swing, and their mean is given. Such swings need the model's uniform layer, and may not be real. Up to 400 °C the film is etched as MoO3 in only some functionals (350 to 400 °C in RPBE), so that may be their error. At 350 °C that gas's vapour pressure is about 1e-16 Pa in rev-vdW-DF2, 1e-20 Pa in r²SCAN+rVV10, 1e-17 Pa in optB88-vdW and 1e-5 Pa in RPBE. Near or below the simulated amounts of C* and O*, DFT's layers rebuild the face or react, so their saturation is unsure, and a real face may go on reacting.", "rev-vdW-DF2": 573.0, "r²SCAN+rVV10": 623.0, "optB88-vdW": 573.0, "RPBE": 523.0}, {"member": "O3 and then H2", "note": "With shared crowding, none. The cycles already deposit from 398 K in rev-vdW-DF2 (solid MoO2), 423 K in r²SCAN+rVV10 (solid MoO2) and 423 K in optB88-vdW (solid MoO2), and only the favouring of that solid keeps this from counting. How much of it would form wasn't calculated. At 350 °C rev-vdW-DF2 favours solid C after Mo(CH2CHCH2)Cp(CO)2, by 0.58 eV an atom; and MoO2 after O3, by 1.69 eV an atom; and MoO2 after H2, by 0.41 eV an atom. The model keeps such atoms on top, for another dose to remove, so a real film may be less pure, or that solid. In the model all sites are alike, and each fragment and top has the best place that was found, so on this face every site can act as the step's edge, and the terraces have no paths of their own. As the precursor lands, a ligand already lets go of much of its hold on the metal, so its binding includes that, and its first barriers aren't those of the whole molecule. Whether a search finds such a form is partly chance, and can make similar precursors' binding differ by over 2 eV. The precursor's carbon has no sink in the model's main runs, so any that stays shuts the face, and limits the growth by assumption. A lack of deposition by the precursor alone, or a window's upper end, is therefore no sign that it's stable. In the other limit, if its carbon can also become graphite with no barrier, which may be too easy, the precursor alone first goes on depositing at 150 °C in rev-vdW-DF2. Only bare C atoms and chains become graphite, so any other fragments can jam the face, and delay that by over 100 K. MoO3 leaves as fast as its vapour pressure in the model allows at 300 to 375 °C in RPBE. That rate is an upper bound, and the pressure can be several powers of ten off, so any etching, onset or end of growth there is unsure. At 125 to 150 °C in r²SCAN+rVV10 the cycles don't settle, but swing, and their mean is given. Such swings need the model's uniform layer, and may not be real. Up to 400 °C the film is etched as MoO3 in only some functionals (350 to 400 °C in RPBE), so that may be their error. At 350 °C that gas's vapour pressure is about 1e-16 Pa in rev-vdW-DF2, 1e-20 Pa in r²SCAN+rVV10, 1e-17 Pa in optB88-vdW and 1e-5 Pa in RPBE. Near or below the simulated amounts of C* and O*, DFT's layers rebuild the face or react, so their saturation is unsure, and a real face may go on reacting.", "rev-vdW-DF2": 573.0, "r²SCAN+rVV10": 623.0, "optB88-vdW": 573.0, "RPBE": 523.0}], "agreement": {"margin": 25.0, "all methods but RPBE": {"on_each_member's_sign": {"agree": 6, "disagree": 0}, "on_each_pair's_order": {"agree": 0, "disagree": 0, "too_close_to_tell": 15}}, "all methods": {"on_each_member's_sign": {"agree": 6, "disagree": 0}, "on_each_pair's_order": {"agree": 0, "disagree": 0, "too_close_to_tell": 15}}, "r²SCAN+rVV10 against rev-vdW-DF2": {"on_each_member's_sign": {"agree": 6, "disagree": 0}, "on_each_pair's_order": {"agree": 0, "disagree": 0, "too_close_to_tell": 15}, "mean_difference": 41.7, "mean_absolute_difference_as_percent_of_the_mean_size": 7.2, "mean_absolute_difference_in_changes_between_members_as_percent_of_their_mean_size": null}, "optB88-vdW against rev-vdW-DF2": {"on_each_member's_sign": {"agree": 6, "disagree": 0}, "on_each_pair's_order": {"agree": 0, "disagree": 0, "too_close_to_tell": 15}, "mean_difference": 4.17, "mean_absolute_difference_as_percent_of_the_mean_size": 0.7, "mean_absolute_difference_in_changes_between_members_as_percent_of_their_mean_size": null}, "RPBE against rev-vdW-DF2": {"on_each_member's_sign": {"agree": 6, "disagree": 0}, "on_each_pair's_order": {"agree": 0, "disagree": 0, "too_close_to_tell": 15}, "mean_difference": -8.33, "mean_absolute_difference_as_percent_of_the_mean_size": 10.0, "mean_absolute_difference_in_changes_between_members_as_percent_of_their_mean_size": null}}}, {"quantity": "the width of the film's window of self-limited growth up to 400 °C, in K (25 for each temperature in it)", "methods_and_checks": ["Our own mean-field simulations of thermal ALD on one face of the film, every 25 °C from 50 to 650 °C, with rate constants from plane-wave DFT: rev-vdW-DF2's structures and vibrations, and each functional's single points. Doses are 10 Pa of the precursor for 2 s and 100 Pa of each co-reactant for 10 s. optB88-vdW is close kin to rev-vdW-DF2, and RPBE has no dispersion, which can give a molecule a false barrier to landing. The model has only the film's own surface and buries free carbon only where a quantity says so, so it can miss the decomposition that ends a real window. It assumes that by-products never return, so that an uphill cycle can run, that a dose of Si or B limits itself, and that just one layer of a compound film can react in a cycle, and mixes freely. It also assumes that H and a co-reactant's own species don't crowd the precursor's, though in DFT's layers they do. Many windows rest on that, so a note gives rev-vdW-DF2's value with shared crowding where it differs. Each cycle has its own list of steps, whose choice can change a carbon-bearing precursor's growth hundreds of times, and decide whether there is any. A full layer can jam, since a step's products need their whole size in it, which can give a false lack of growth. Growth can be very sensitive to those sizes: making one residue 7% smaller cut one cycle's a hundredfold, and giving fragments that differ only in H their own sizes, in place of one, moved some onsets by over 200 K, in several functionals alike. Growth counts as the film's where it's near its composition, the precursor doesn't go on depositing with its residues, and no one foreign solid stays favoured, with over one atom a nm² of its foreign elements on the face, through all the doses (in unlimited growth, the precursor's) of the last cycle, or of most of the last ones where they swing. One usually is after some dose, so a real film may be impure. Growth doesn't count as self-limited where a longer dose of the precursor, or of a co-reactant with Al or Zn, was found to raise the deposit steeply, to several layers. All four functionals put every checked deposition from a halide, a carbonyl or RuO4 too far uphill, by about half of its enthalpy's mean size, so a lack of growth, or etching, may be false even where they agree. This model missed our pass mark against published processes (70% of each outcome right, and temperatures within 50 K, better than guessing their median and 75% in order). So did an earlier version, whose cases guided its changes. It ran at its own doses, on flat faces, and is fitted to no case, but wasn't built blind to any. Growth counted, self-limited or not, at any temperature that the paper tried, unless one foreign solid stayed favoured. The figures are rev-vdW-DF2's. Its new cases are too few for a pass. Of 6 processes that grew the metal, it grew it in 3, but all of those are just old cases with one more dose. In 6 that grew an oxide or a nitride, it grew no metal, but nothing else either. For 7 precursors, its temperatures of decomposition were a mean 219 K from the published ones (42% of the absolute temperature; +162 K with its sign), or 120 K (23%; +40 K) if their carbon can become graphite, against 85 K for guessing their median. Many of the published ones are only upper bounds, and one is disputed. On the old cases, which are no test of the changes, it grew the metal in 19 of the 24 that did (RPBE in 4, and rev-vdW-DF2 in 2 if every adsorbate crowds every other), and wrongly in 3 of the 11 that didn't. It was off by 78 K (16%; +58 K) in 18 lowest reported temperatures of growth, against 47 K for guessing, and by 267 K (50%; +255 K) in 8 of decomposition, or 126 K (24%; +37 K) with graphite, against 86 K. Temperatures outside 50 to 650 °C count as those ends, and without graphite 9 of the 15 precursors didn't decompose below 650 °C. Most of the processes that grew the metal burn the ligands of Ru, Rh or Ir, and none confirms the model's growth from a chloride, or of a silicide or an aluminide. The model also missed our pass mark on published processes for Co, Cu, Ni, Pt, W and four nitrides, with no silicide or aluminide among them. They were listed beforehand, but the model was then changed after runs on closely related cycles, and a few weren't calculated. In rev-vdW-DF2 it grew the metal in 13 of 15 that did (7 if every adsorbate crowds every other, and 4 in RPBE), though two of those were only a Cu precursor's own decomposition. The count stayed at 13 until more of nitrogen's steps were added, which made it 14, but that came after these results had been seen, so the gain is no test. It grew the metal in just 2 of 12 more that had been set aside as poorer tests. It grew a conducting nitride in 2 of 10 that did, and only from 450 °C. Of 28 that gave an oxide, another nitride or nothing, it wrongly grew the conductor in 11 (4 with that crowding), and nothing in 14. With O₂ or O₃ as the only co-reactant, all 12 processes of Co, Cu, Ni and W really gave oxides, but it gave the metal in 7. It was off by a mean 122 K (23% of the absolute temperature; +89 K with its sign) in 11 lowest reported temperatures of growth, most of all on the nitrides, against 79 K for guessing their median. In 11 temperatures of decomposition, many only bounds and none on Cu or Ni, it was off by 264 K (51%; +264 K), or 135 K (26%; +84 K) with graphite, against 66 K. Those figures count as 650 °C the 2 that didn't grow below that, and the 7 that didn't decompose (1 with graphite)."], "members": [{"member": "CH3OH", "note": "In the model all sites are alike, and each fragment and top has the best place that was found, so on this face every site can act as the step's edge, and the terraces have no paths of their own. As the precursor lands, a ligand already lets go of much of its hold on the metal, so its binding includes that, and its first barriers aren't those of the whole molecule. Whether a search finds such a form is partly chance, and can make similar precursors' binding differ by over 2 eV. The precursor's carbon has no sink in the model's main runs, so any that stays shuts the face, and limits the growth by assumption. A lack of deposition by the precursor alone, or a window's upper end, is therefore no sign that it's stable. In the other limit, if its carbon can also become graphite with no barrier, which may be too easy, the precursor alone first goes on depositing at 150 °C in rev-vdW-DF2. Only bare C atoms and chains become graphite, so any other fragments can jam the face, and delay that by over 100 K. Near or below the simulated amounts of C*, DFT's layers rebuild the face or react, so their saturation is unsure, and a real face may go on reacting.", "rev-vdW-DF2": 0.0, "r²SCAN+rVV10": 0.0, "optB88-vdW": 0.0, "RPBE": 0.0}, {"member": "H2", "note": "In the model all sites are alike, and each fragment and top has the best place that was found, so on this face every site can act as the step's edge, and the terraces have no paths of their own. As the precursor lands, a ligand already lets go of much of its hold on the metal, so its binding includes that, and its first barriers aren't those of the whole molecule. Whether a search finds such a form is partly chance, and can make similar precursors' binding differ by over 2 eV. The precursor's carbon has no sink in the model's main runs, so any that stays shuts the face, and limits the growth by assumption. A lack of deposition by the precursor alone, or a window's upper end, is therefore no sign that it's stable. In the other limit, if its carbon can also become graphite with no barrier, which may be too easy, the precursor alone first goes on depositing at 150 °C in rev-vdW-DF2. Only bare C atoms and chains become graphite, so any other fragments can jam the face, and delay that by over 100 K. Near or below the simulated amounts of C*, DFT's layers rebuild the face or react, so their saturation is unsure, and a real face may go on reacting.", "rev-vdW-DF2": 0.0, "r²SCAN+rVV10": 0.0, "optB88-vdW": 0.0, "RPBE": 0.0}, {"member": "H2O", "note": "With shared crowding, 0 K. The precursor's own deposition leaves 75 K of rev-vdW-DF2's window if its carbon can also become graphite with no barrier. At 375 °C rev-vdW-DF2 favours solid C after Mo(CH2CHCH2)Cp(CO)2, by 0.56 eV an atom; and MoO2 after H2O, by 0.38 eV an atom. The model keeps such atoms on top, for another dose to remove, so a real film may be less pure, or that solid. In the model all sites are alike, and each fragment and top has the best place that was found, so on this face every site can act as the step's edge, and the terraces have no paths of their own. As the precursor lands, a ligand already lets go of much of its hold on the metal, so its binding includes that, and its first barriers aren't those of the whole molecule. Whether a search finds such a form is partly chance, and can make similar precursors' binding differ by over 2 eV. The precursor's carbon has no sink in the model's main runs, so any that stays shuts the face, and limits the growth by assumption. A lack of deposition by the precursor alone, or a window's upper end, is therefore no sign that it's stable. In the other limit, if its carbon can also become graphite with no barrier, which may be too easy, the precursor alone first goes on depositing at 150 °C in rev-vdW-DF2. Only bare C atoms and chains become graphite, so any other fragments can jam the face, and delay that by over 100 K. Near or below the simulated amounts of C* and O*, DFT's layers rebuild the face or react, so their saturation is unsure, and a real face may go on reacting.", "rev-vdW-DF2": 100.0, "r²SCAN+rVV10": 75.0, "optB88-vdW": 100.0, "RPBE": 50.0}, {"member": "HCOOH", "note": "With shared crowding, 0 K. The precursor's own deposition leaves 75 K of rev-vdW-DF2's window if its carbon can also become graphite with no barrier. At 375 °C rev-vdW-DF2 favours solid C after Mo(CH2CHCH2)Cp(CO)2, by 0.56 eV an atom; and MoO2 after HCOOH, by 0.59 eV an atom. The model keeps such atoms on top, for another dose to remove, so a real film may be less pure, or that solid. In the model all sites are alike, and each fragment and top has the best place that was found, so on this face every site can act as the step's edge, and the terraces have no paths of their own. As the precursor lands, a ligand already lets go of much of its hold on the metal, so its binding includes that, and its first barriers aren't those of the whole molecule. Whether a search finds such a form is partly chance, and can make similar precursors' binding differ by over 2 eV. The precursor's carbon has no sink in the model's main runs, so any that stays shuts the face, and limits the growth by assumption. A lack of deposition by the precursor alone, or a window's upper end, is therefore no sign that it's stable. In the other limit, if its carbon can also become graphite with no barrier, which may be too easy, the precursor alone first goes on depositing at 150 °C in rev-vdW-DF2. Only bare C atoms and chains become graphite, so any other fragments can jam the face, and delay that by over 100 K. At 325 °C in optB88-vdW, where no growth is given, Mo starts to deposit within 200 more cycles, though perhaps not as the pure film. A functional was run so long at one temperature at most, so growth may start late at others too. Near or below the simulated amounts of C* and O*, DFT's layers rebuild the face or react, so their saturation is unsure, and a real face may go on reacting.", "rev-vdW-DF2": 100.0, "r²SCAN+rVV10": 75.0, "optB88-vdW": 75.0, "RPBE": 0.0}, {"member": "N2H4", "note": "In the model all sites are alike, and each fragment and top has the best place that was found, so on this face every site can act as the step's edge, and the terraces have no paths of their own. As the precursor lands, a ligand already lets go of much of its hold on the metal, so its binding includes that, and its first barriers aren't those of the whole molecule. Whether a search finds such a form is partly chance, and can make similar precursors' binding differ by over 2 eV. The precursor's carbon has no sink in the model's main runs, so any that stays shuts the face, and limits the growth by assumption. A lack of deposition by the precursor alone, or a window's upper end, is therefore no sign that it's stable. In the other limit, if its carbon can also become graphite with no barrier, which may be too easy, the precursor alone first goes on depositing at 150 °C in rev-vdW-DF2. Only bare C atoms and chains become graphite, so any other fragments can jam the face, and delay that by over 100 K. Near or below the simulated amounts of C* and N*, DFT's layers rebuild the face or react, so their saturation is unsure, and a real face may go on reacting.", "rev-vdW-DF2": 0.0, "r²SCAN+rVV10": 0.0, "optB88-vdW": 0.0, "RPBE": 0.0}, {"member": "NH3", "note": "In the model all sites are alike, and each fragment and top has the best place that was found, so on this face every site can act as the step's edge, and the terraces have no paths of their own. As the precursor lands, a ligand already lets go of much of its hold on the metal, so its binding includes that, and its first barriers aren't those of the whole molecule. Whether a search finds such a form is partly chance, and can make similar precursors' binding differ by over 2 eV. The precursor's carbon has no sink in the model's main runs, so any that stays shuts the face, and limits the growth by assumption. A lack of deposition by the precursor alone, or a window's upper end, is therefore no sign that it's stable. In the other limit, if its carbon can also become graphite with no barrier, which may be too easy, the precursor alone first goes on depositing at 150 °C in rev-vdW-DF2. Only bare C atoms and chains become graphite, so any other fragments can jam the face, and delay that by over 100 K. Near or below the simulated amounts of C* and N*, DFT's layers rebuild the face or react, so their saturation is unsure, and a real face may go on reacting.", "rev-vdW-DF2": 0.0, "r²SCAN+rVV10": 0.0, "optB88-vdW": 0.0, "RPBE": 0.0}, {"member": "O2", "note": "With shared crowding, 0 K. The precursor's own deposition leaves 100 K of rev-vdW-DF2's window if its carbon can also become graphite with no barrier. At 350 °C rev-vdW-DF2 favours solid C after Mo(CH2CHCH2)Cp(CO)2, by 0.58 eV an atom; and MoO2 after O2, by 1.55 eV an atom. The model keeps such atoms on top, for another dose to remove, so a real film may be less pure, or that solid. With O2 or O3 alone, all 12 checked published processes of Co, Cu, Ni and W gave oxides, which can't grow in these cycles, so the growth of metallic Mo is probably false. In the model all sites are alike, and each fragment and top has the best place that was found, so on this face every site can act as the step's edge, and the terraces have no paths of their own. As the precursor lands, a ligand already lets go of much of its hold on the metal, so its binding includes that, and its first barriers aren't those of the whole molecule. Whether a search finds such a form is partly chance, and can make similar precursors' binding differ by over 2 eV. The precursor's carbon has no sink in the model's main runs, so any that stays shuts the face, and limits the growth by assumption. A lack of deposition by the precursor alone, or a window's upper end, is therefore no sign that it's stable. In the other limit, if its carbon can also become graphite with no barrier, which may be too easy, the precursor alone first goes on depositing at 150 °C in rev-vdW-DF2. Only bare C atoms and chains become graphite, so any other fragments can jam the face, and delay that by over 100 K. MoO3 leaves as fast as its vapour pressure in the model allows at 300 to 375 °C in RPBE. That rate is an upper bound, and the pressure can be several powers of ten off, so any etching, onset or end of growth there is unsure. At 150 °C in r²SCAN+rVV10 the cycles don't settle, but swing, and their mean is given. Such swings need the model's uniform layer, and may not be real. Up to 400 °C the film is etched as MoO3 in only some functionals (350 to 400 °C in RPBE), so that may be their error. At 350 °C that gas's vapour pressure is about 1e-16 Pa in rev-vdW-DF2, 1e-20 Pa in r²SCAN+rVV10, 1e-17 Pa in optB88-vdW and 1e-5 Pa in RPBE. Near or below the simulated amounts of C* and O*, DFT's layers rebuild the face or react, so their saturation is unsure, and a real face may go on reacting.", "rev-vdW-DF2": 125.0, "r²SCAN+rVV10": 75.0, "optB88-vdW": 125.0, "RPBE": 100.0}, {"member": "O2 and then H2", "note": "With shared crowding, 0 K. The precursor's own deposition leaves 100 K of rev-vdW-DF2's window if its carbon can also become graphite with no barrier. At 350 °C rev-vdW-DF2 favours solid C after Mo(CH2CHCH2)Cp(CO)2, by 0.58 eV an atom; and MoO2 after O2, by 1.55 eV an atom; and MoO2 after H2, by 0.41 eV an atom. The model keeps such atoms on top, for another dose to remove, so a real film may be less pure, or that solid. In the model all sites are alike, and each fragment and top has the best place that was found, so on this face every site can act as the step's edge, and the terraces have no paths of their own. As the precursor lands, a ligand already lets go of much of its hold on the metal, so its binding includes that, and its first barriers aren't those of the whole molecule. Whether a search finds such a form is partly chance, and can make similar precursors' binding differ by over 2 eV. The precursor's carbon has no sink in the model's main runs, so any that stays shuts the face, and limits the growth by assumption. A lack of deposition by the precursor alone, or a window's upper end, is therefore no sign that it's stable. In the other limit, if its carbon can also become graphite with no barrier, which may be too easy, the precursor alone first goes on depositing at 150 °C in rev-vdW-DF2. Only bare C atoms and chains become graphite, so any other fragments can jam the face, and delay that by over 100 K. MoO3 leaves as fast as its vapour pressure in the model allows at 300 to 375 °C in RPBE. That rate is an upper bound, and the pressure can be several powers of ten off, so any etching, onset or end of growth there is unsure. At 125 to 150 °C in r²SCAN+rVV10 the cycles don't settle, but swing, and their mean is given. Such swings need the model's uniform layer, and may not be real. Up to 400 °C the film is etched as MoO3 in only some functionals (350 to 400 °C in RPBE), so that may be their error. At 350 °C that gas's vapour pressure is about 1e-16 Pa in rev-vdW-DF2, 1e-20 Pa in r²SCAN+rVV10, 1e-17 Pa in optB88-vdW and 1e-5 Pa in RPBE. Near or below the simulated amounts of C* and O*, DFT's layers rebuild the face or react, so their saturation is unsure, and a real face may go on reacting.", "rev-vdW-DF2": 125.0, "r²SCAN+rVV10": 75.0, "optB88-vdW": 125.0, "RPBE": 100.0}, {"member": "O3", "note": "With shared crowding, 0 K. The precursor's own deposition leaves 100 K of rev-vdW-DF2's window if its carbon can also become graphite with no barrier. At 350 °C rev-vdW-DF2 favours solid C after Mo(CH2CHCH2)Cp(CO)2, by 0.58 eV an atom; and MoO2 after O3, by 1.69 eV an atom. The model keeps such atoms on top, for another dose to remove, so a real film may be less pure, or that solid. With O2 or O3 alone, all 12 checked published processes of Co, Cu, Ni and W gave oxides, which can't grow in these cycles, so the growth of metallic Mo is probably false. In the model all sites are alike, and each fragment and top has the best place that was found, so on this face every site can act as the step's edge, and the terraces have no paths of their own. As the precursor lands, a ligand already lets go of much of its hold on the metal, so its binding includes that, and its first barriers aren't those of the whole molecule. Whether a search finds such a form is partly chance, and can make similar precursors' binding differ by over 2 eV. The precursor's carbon has no sink in the model's main runs, so any that stays shuts the face, and limits the growth by assumption. A lack of deposition by the precursor alone, or a window's upper end, is therefore no sign that it's stable. In the other limit, if its carbon can also become graphite with no barrier, which may be too easy, the precursor alone first goes on depositing at 150 °C in rev-vdW-DF2. Only bare C atoms and chains become graphite, so any other fragments can jam the face, and delay that by over 100 K. MoO3 leaves as fast as its vapour pressure in the model allows at 300 to 375 °C in RPBE. That rate is an upper bound, and the pressure can be several powers of ten off, so any etching, onset or end of growth there is unsure. At 150 °C in r²SCAN+rVV10 the cycles don't settle, but swing, and their mean is given. Such swings need the model's uniform layer, and may not be real. Up to 400 °C the film is etched as MoO3 in only some functionals (350 to 400 °C in RPBE), so that may be their error. At 350 °C that gas's vapour pressure is about 1e-16 Pa in rev-vdW-DF2, 1e-20 Pa in r²SCAN+rVV10, 1e-17 Pa in optB88-vdW and 1e-5 Pa in RPBE. Near or below the simulated amounts of C* and O*, DFT's layers rebuild the face or react, so their saturation is unsure, and a real face may go on reacting.", "rev-vdW-DF2": 125.0, "r²SCAN+rVV10": 75.0, "optB88-vdW": 125.0, "RPBE": 100.0}, {"member": "O3 and then H2", "note": "With shared crowding, 0 K. The precursor's own deposition leaves 100 K of rev-vdW-DF2's window if its carbon can also become graphite with no barrier. At 350 °C rev-vdW-DF2 favours solid C after Mo(CH2CHCH2)Cp(CO)2, by 0.58 eV an atom; and MoO2 after O3, by 1.69 eV an atom; and MoO2 after H2, by 0.41 eV an atom. The model keeps such atoms on top, for another dose to remove, so a real film may be less pure, or that solid. In the model all sites are alike, and each fragment and top has the best place that was found, so on this face every site can act as the step's edge, and the terraces have no paths of their own. As the precursor lands, a ligand already lets go of much of its hold on the metal, so its binding includes that, and its first barriers aren't those of the whole molecule. Whether a search finds such a form is partly chance, and can make similar precursors' binding differ by over 2 eV. The precursor's carbon has no sink in the model's main runs, so any that stays shuts the face, and limits the growth by assumption. A lack of deposition by the precursor alone, or a window's upper end, is therefore no sign that it's stable. In the other limit, if its carbon can also become graphite with no barrier, which may be too easy, the precursor alone first goes on depositing at 150 °C in rev-vdW-DF2. Only bare C atoms and chains become graphite, so any other fragments can jam the face, and delay that by over 100 K. MoO3 leaves as fast as its vapour pressure in the model allows at 300 to 375 °C in RPBE. That rate is an upper bound, and the pressure can be several powers of ten off, so any etching, onset or end of growth there is unsure. At 125 to 150 °C in r²SCAN+rVV10 the cycles don't settle, but swing, and their mean is given. Such swings need the model's uniform layer, and may not be real. Up to 400 °C the film is etched as MoO3 in only some functionals (350 to 400 °C in RPBE), so that may be their error. At 350 °C that gas's vapour pressure is about 1e-16 Pa in rev-vdW-DF2, 1e-20 Pa in r²SCAN+rVV10, 1e-17 Pa in optB88-vdW and 1e-5 Pa in RPBE. Near or below the simulated amounts of C* and O*, DFT's layers rebuild the face or react, so their saturation is unsure, and a real face may go on reacting.", "rev-vdW-DF2": 125.0, "r²SCAN+rVV10": 75.0, "optB88-vdW": 125.0, "RPBE": 100.0}], "agreement": {"margin": 25.0, "all methods but RPBE": {"on_each_member's_sign": {"agree": 6, "disagree": 0, "too_close_to_tell": 4}, "on_each_pair's_order": {"agree": 24, "disagree": 0, "too_close_to_tell": 21}}, "all methods": {"on_each_member's_sign": {"agree": 5, "disagree": 0, "too_close_to_tell": 5}, "on_each_pair's_order": {"agree": 20, "disagree": 0, "too_close_to_tell": 25}}, "r²SCAN+rVV10 against rev-vdW-DF2": {"on_each_member's_sign": {"agree": 6, "disagree": 0, "too_close_to_tell": 4}, "on_each_pair's_order": {"agree": 24, "disagree": 0, "too_close_to_tell": 21}, "mean_difference": -25.0, "mean_absolute_difference_as_percent_of_the_mean_size": 35.7, "mean_absolute_difference_in_changes_between_members_as_percent_of_their_mean_size": 40.0}, "optB88-vdW against rev-vdW-DF2": {"on_each_member's_sign": {"agree": 6, "disagree": 0, "too_close_to_tell": 4}, "on_each_pair's_order": {"agree": 24, "disagree": 0, "too_close_to_tell": 21}, "mean_difference": -2.5, "mean_absolute_difference_as_percent_of_the_mean_size": 3.6, "mean_absolute_difference_in_changes_between_members_as_percent_of_their_mean_size": 7.5}, "RPBE against rev-vdW-DF2": {"on_each_member's_sign": {"agree": 5, "disagree": 0, "too_close_to_tell": 5}, "on_each_pair's_order": {"agree": 20, "disagree": 0, "too_close_to_tell": 25}, "mean_difference": -25.0, "mean_absolute_difference_as_percent_of_the_mean_size": 35.7, "mean_absolute_difference_in_changes_between_members_as_percent_of_their_mean_size": 48.3}}}]}